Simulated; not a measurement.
{"reaction": "WO2Cl2 + HI → WO2ClI + HCl", "what": "Protolysis in the gas: the I of HI takes the place of Cl on W, and that leaves with its H.", "about": "One reaction of two uncharged molecules in the gas. The first is a precursor for atomic layer or chemical vapour deposition, a fragment of one or the product of its earlier exchanges, and the other a co-reactant, etchant, by-product or radical that it may meet. Such reactions run where doses overlap, and are only analogues of those on a surface. The reaction was listed by rule, so the same pair may react faster in another way, and its molecules may never have been made. Each is taken as a monomer, though some, such as BH3 and many of Al's, dimerise. Formulas show which atoms are joined, and no multiple bonds.", "method": {"program": "PySCF 2.15.1, in Gaussian basis sets with density fitting. Elements beyond Kr have scalar-relativistic core potentials, and lighter ones no relativity.", "search": "The learned potential OrbMol-v2 searched each molecule's shapes, conformers and spins. It sought the path from random guesses with the bonds half made, and by drawing the free molecules together, and followed each saddle down on both sides. Isomers of one complex are taken to interconvert freely.", "structures": "The lowest few forms of each molecule and the lowest path's saddles were relaxed in ωB97X-D3(BJ), in def2-TZVP with def2-SVP on C and H. So were that path's intermediates, and the reactants' complex and the deepest one where the potential binds them by over 34 kJ/mol, in one whole spin. That functional also gave the harmonic vibrations (by finite differences), the dipoles, the Mayer bond orders and the Hirshfeld charges, whose free atoms are spherical, spin-restricted Hartree–Fock ones.", "energies": "Single points on those structures in def2-TZVPD, with no counterpoise correction. ωB97M-V is the main method, and each molecule has the spin that is lowest in it. Open shells are unrestricted, and so is a singlet saddle, pair's complex or molecule with a partly filled d shell, where ωB97X-D3(BJ) finds that lower. Those states were tested for stability only in that functional, from which the others start. The d⁰ molecules of Cr, Ru and Os were tested too, unless a doubt says otherwise, but are taken as open shells only where all four functionals prefer that by 8 kJ/mol or more, since exact exchange favours it. Other singlet molecules are restricted and untested. r²SCAN has no exact exchange, and usually puts barriers too low. Spin–orbit coupling is left out, but for the levels of free O, OH and halogen atoms, which are from separate first-order PBE0 runs in our DFT code.", "CCSD(T)": "On restricted Hartree–Fock orbitals with a frozen core, in def2-TZVPP, plus MP2's change on going to def2-QZVPP. It isn't extrapolated to a complete basis. Transition metals' outer s and p shells, and the d shells of Ga to Br and In to I, are correlated in these valence bases with no counterpoise correction, which overbinds their saddles and complexes (by up to 26 kJ/mol, or 39%, in a few tests in MP2).", "thermal_terms": "Ideal gases at 1 bar, of rigid rotors with unscaled harmonic vibrations, each in one conformer. The entropy of modes under about 100 cm⁻¹ is damped by Grimme's formula. All the methods share these terms.", "rates": "Transition-state theory from the free reactants over each saddle, with Eckart's tunnelling. That is in series with their meeting, as hard spheres 5 Å across, and with the products' parting, by detailed balance with such a meeting (or for a single product, with its falling apart at kT/h). They're forward rates, in the limit of high pressure, with any complex in a steady state. An error of 10 kJ/mol changes one eightfold at 300 °C. The shared entropies' error can be tenfold too, and isn't in the spread."}, "known_errors": ["Against measurements on small molecules, ωB97M-V missed three of our five marks. Its reaction enthalpies are off by 7 kJ/mol on average (8%) in 27 cases with no transition metal, which passed, and by 20 (24%) in 14 with one, which missed. Its 16 rates of abstraction are off threefold on average, which passed. Its 12 other rates are off twentyfold, and their changes between like cases by 106%, which missed. The worst are its only two of transition metals: Ti(NMe2)4 with NH3 is ten million times too slow, for no known reason, and Fe(CO)4 with H2, which changes spin, 20,000 times too fast. Its 20 activation energies are off by 7 kJ/mol (42%), which missed. In that order CCSD(T), which lacks that Ti case, is off by 6%, 16%, elevenfold, eightfold and 21%. Four more cases have no calculated rate. Nearly all the rates are of silanes and germanes, and none is of Mo, W, Ru, Rh or Ir, nor of an exchange between centres, a silylation, an addition to an oxo or a transfer of O.", "In 47 random cases with a rate, most of them small, a separate search from other random starts gave one over ten times higher in 1 (2%), by 300,000 times, and over ten times lower in 2.", "DFT refines only the potential's lowest saddle for a stage, unless that fails. "], "molecules": {"WO2Cl2": {"spin": "singlet", "reacting_bonds": ["W–Cl 2.25 Å, order 1.09"], "charges_e": ["W +0.78"], "dipole_D": 1.84, "symmetry_number": 2}, "HI": {"spin": "singlet", "reacting_bonds": ["H–I 1.61 Å, order 0.99"], "dipole_D": 0.51, "symmetry_number": 1}, "WO2ClI": {"spin": "singlet", "reacting_bonds": ["W–I 2.58 Å, order 1.13"], "charges_e": ["W +0.70"], "dipole_D": 2.25, "symmetry_number": 1}, "HCl": {"spin": "singlet", "reacting_bonds": ["H–Cl 1.28 Å, order 0.99"], "dipole_D": 1.26, "symmetry_number": 1}}, "reaction_enthalpy_at_298_K_kJ_mol": {"ωB97M-V": 7.0, "PBE0-D3(BJ)": 1.9, "r²SCAN-D4": 6.0, "CCSD(T)": -0.8, "range": "7.8 kJ/mol, of values near zero", "signs": "too near zero to tell"}, "of_which_zero_point_kJ_mol": 2.0, "reaction_entropy_at_298_K_J_mol_K": 4.1, "ωB97M-V_reaction_free_energy_at_1_bar_kJ_mol": {"100 °C": 5.6, "200 °C": 5.3, "300 °C": 5.1, "400 °C": 4.9}, "paths": [{"whole_spin": "singlet", "tries": 192, "path": "The lowest found. A lower one may exist.", "stages": [{"saddle_between": "the reactants' complex and the products' complex, by descents in DFT", "imaginary_mode_cm-1": "640i", "enthalpy_over_the_free_reactants_at_298_K_kJ_mol": {"ωB97M-V": 65.6, "PW6B95-D3(BJ)": 55.7, "PBE0-D3(BJ)": 46.6, "r²SCAN-D4": 46.8, "CCSD(T)": 53.3, "range": "19.0 kJ/mol, 35% of their mean size", "signs": "agree"}, "of_which_zero_point_kJ_mol": -2.0, "entropy_at_298_K_J_mol_K": -145.5, "parting": ["W–Cl 2.49 Å, order 0.63", "H–I 1.77 Å, order 0.63"], "forming": ["W–I 2.83 Å, order 0.57", "H–Cl 1.69 Å, order 0.31"], "charge_on_the_first_reactants_atoms_e": -0.17, "structure_Å": "W 0.00 0.00 0.00; Cl -1.59 1.23 1.47; Cl -1.78 -0.09 -1.42; O 1.19 0.73 -0.95; O 0.41 -1.63 0.16; I 1.46 0.62 2.34; H -0.21 1.23 2.43"}]}], "rates": {"°C": [100, 200, 300, 400], "log10_rate_constant_cm3_per_molecule_and_s": {"ωB97M-V": [-23.1, -21.0, -19.7, -18.7], "PBE0-D3(BJ)": [-20.4, -18.9, -17.9, -17.2], "r²SCAN-D4": [-20.5, -19.0, -18.0, -17.2], "CCSD(T)": [-21.4, -19.7, -18.6, -17.7], "range": [2.7, 2.1, 1.8, 1.5]}, "ωB97M-V_log10_chance_per_collision": [-13.5, -11.5, -10.1, -9.2], "ωB97M-V_limited_at_300_°C_by": "a saddle", "ωB97M-V_tunnelling_factor_at_the_highest_saddle": [1.3, 1.2, 1.1, 1.1]}, "doubts": ["Some of these results are doubtful; see the notes after them."], "notes_on_the_results": {"doubts": ["WO2ClI didn't converge in PW6B95-D3(BJ)."]}, "run_times": ["search over shapes, conformers and spins, with the learned potential OrbMol-v2, 4 runs (2 to 5 atoms): 7 to 16 s each on 4 vCPUs (AMD EPYC, Intel Xeon).", "ωB97X-D3(BJ) relaxations and vibrations, and single points in four functionals, in PySCF, 2 runs (5 atoms): 180 to 353 s each on 8 vCPUs (AMD EPYC).", "ωB97X-D3(BJ) relaxations and vibrations, and single points in four functionals, in PySCF, 2 runs (2 atoms): 8 to 11 s each on 4 vCPUs (AMD EPYC).", "search for a reaction's path, with the learned potential OrbMol-v2, 2 runs (7 atoms): 145 to 250 s each on 16 vCPUs (AMD EPYC).", "ωB97X-D3(BJ) saddle search and vibrations, and single points in four functionals, in PySCF (7 atoms): 1,070 s on 8 vCPUs (AMD EPYC).", "CCSD(T) in a triple-zeta basis, and MP2 in that and a quadruple-zeta one, in PySCF (7 atoms): 974 s on 16 vCPUs (Intel Xeon).", "CCSD(T) in a triple-zeta basis, and MP2 in that and a quadruple-zeta one, in PySCF, 2 runs (5 atoms): 248 to 352 s each on 8 vCPUs (AMD EPYC).", "CCSD(T) in a triple-zeta basis, and MP2 in that and a quadruple-zeta one, in PySCF, 2 runs (2 atoms): 4 to 5 s each on 4 vCPUs (AMD EPYC)."]}